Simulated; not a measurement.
{"formula": "YCrSe3", "space_group": "Pnma", "property": "orbital make-up of the electronic states", "method": {"name": "r²SCAN, with Löwdin's projections of the states", "program": "our DFT code", "known_error": "In our tests on 61 crystals, our DFT code and VASP agreed within 0.05 eV on a centre and 1 point on a share nine times in ten, but another choice of orbitals often changes a share by 10 to 60% of itself, and typically moves a centre by 0.1 eV, or by 0.3 for an early metal's d and 0.7 for a metal's p."}, "notes": ["Our DFT code projects the states on free atoms' orbitals, made orthogonal by Löwdin's method, and our own script averages over energy, so counts and shares are approximate.", "A shell's centre is the mean energy of the middle 80% of its filled states, over all its element's atoms, and its marks are the means around their 10% and 90% points. Its count includes its share of the bonds, so a formally empty shell has one too.", "Energies are from the valence-band top, and states are counted down to −17 eV. A shell may have gaps between its marks, so its centre is a mean and needn't be a level. Weight in a distant band can pull a mark far out, and the centre too.", "The shares of the highest filled and the lowest empty state are means over any states that are degenerate with them. Those within 0.3 eV can differ, since a flatter band nearby can outweigh that state.", "The rest of the states lies in shells that aren't named, such as most elements' outer s, or in no orbital, as between the atoms. Most metals' empty p shells aren't projected on, so their neighbours' counts and shares take in part of that weight.", "The d shell of Y is wide enough to take in part of the neighbours' states, so its weight in the filled states can be too high.", "These states are calculated without spin–orbit coupling, which would split Se 4p.", "The remaining notes are on the crystal's structure and ground state.", "r²SCAN can choose the wrong magnetic order, or give one to a crystal that really has none."], "caution": "The crystal's structure or ground state is in some doubt; see the notes after the results.", "values": {"filled_shells": {"Y 4d": {"electrons_per_atom": 1.8, "centre_eV": null, "lower_mark_eV": null, "upper_mark_eV": -1.7}, "Cr 3d": {"electrons_per_atom": 4.8, "centre_eV": -2.61, "lower_mark_eV": -5.2, "upper_mark_eV": -1.3}, "Se 4p": {"electrons_per_atom": 4.7, "centre_eV": -3.34, "lower_mark_eV": -5.3, "upper_mark_eV": -1.4}}, "shares_within_0.3_eV_of_the_valence_band_top_percent": {"Se 4p": 82, "Cr 3d": 8, "Y 4d": 5, "the rest": 4}, "shares_within_0.3_eV_of_the_conduction_band_bottom_percent": {"Y 4d": 51, "Cr 3d": 26, "Se 4p": 16, "the rest": 7}, "shares_of_the_highest_filled_state_percent": {"Se 4p": 71, "Y 4d": 15, "Cr 3d": 9, "the rest": 4}, "shares_of_the_lowest_empty_state_percent": {"Y 4d": 44, "Se 4p": 35, "Cr 3d": 15, "the rest": 6}}, "structure": {"cell": {"a": 8.467, "b": 3.861, "c": 13.184}, "sites": [["Y", "4c", 0.0586, 0.25, 0.1744], ["Cr", "4c", 0.3313, 0.25, 0.9553], ["Se", "4c", 0.1995, 0.25, 0.7841], ["Se", "4c", 0.3472, 0.25, 0.5165], ["Se", "4c", 0.5042, 0.25, 0.1077]], "relaxed_in": "r²SCAN", "starting_structure": "a guess, made by putting other elements into another crystal's structure, and relaxing or resizing it with learned potentials"}, "ground_state": {"method": "r²SCAN", "program": "our DFT code", "energy_above_hull_meV_per_atom": 55, "magnetic_order": "antiferromagnetic", "kind_of_order_is_decided_in_this_method": false}, "notes_on_the_results": {"notes": ["Part of Y 4d lies far down, among the s bands, which pull its lower mark down to −12.1 eV, and can pull its centre too, which comes out at −4.17 eV, so neither is given as a value.", "The remaining notes are on the crystal's structure and ground state.", "The magnetic order is undecided, since the lowest states are too close to rank with confidence.", "The gap depends on the order: in r²SCAN and on the same k-points, another state, with a net moment of 3.0 μB per formula unit, has a gap that is 0.23 eV narrower.", "Without a U, the gap in r²SCAN of a compound with moments on an open d shell can be several times too narrow."]}, "run_times": {"this_property": ["Our DFT code, r²SCAN single point with density of states (20 atoms, 96 k-points, 490-point k-mesh for the density of states, spin-polarised): 2.7 min on 16 vCPUs (AMD EPYC)."]}}